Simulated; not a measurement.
{"property": "segregation of a dopant, solute or vacancy to a planar fault", "host": "Al3Sc", "host_structure": "L1₂", "fault": "coherent twin boundary on (1 1 1)", "guest": "Fe on a site of Sc", "series": ["Guests on sites of Sc at the coherent twin boundary on (1 1 1) in L1₂ Al3Sc"], "definition": "A segregation energy is that of the cell with the guest at a site, less that with it at the reference, 7.1 Å from the fault's middle. A negative one means that the fault binds the guest. The crystal is mirrored across the boundary.", "method": "r²SCAN, with plane waves and PAW, in a fixed periodic cell of 168 sites, in which the faults lie 16 Å apart and the guest 10.0 Å from its images. The learned potential PET-MAD, which knows no charge, relaxed 12 starts, with the guest or its neighbours pushed off each site. r²SCAN relaxed every atom, from each ideal site and from a form off it, keeping each start's symmetry. The plane waves faded out smoothly about a cutoff of 510 eV, with Gaussian smearing of 0.2 eV, and energies are taken to zero width. It was relaxed on 3×3×1 k-points, and its energy is on 7×7×2. The DFT code's search for lower electronic states ran on each final structure, on the coarser mesh, and included magnetic ones. PBEsol and RPBE repeated the main sites as single points on r²SCAN's structures, at 390 and 390 eV. The structures were scaled by 0.996 for PBEsol and 1.013 for RPBE, which brings the pure host to that functional's own volume. There is no spin–orbit coupling, and no vibration or temperature. Neighbours are listed out to 3.53 Å, or to 1.22 times the nearest one's distance if that is more.", "known_errors": "These segregation energies haven't been checked against measurements. Wider or longer cells, or denser k-meshes, moved the energies of ten substitutional solutes in nonmagnetic elemental metals by 0.005 eV (5%) on average, and at most by 0.02. Larger cells weren't tried in compounds. A search with three times the starts and no symmetry changed one of 13 cases drawn at random, none of them an interstitial, by over 0.01 eV. That was Ni in TiN, by 0.06, which can leave its site in several directions. A metal's expansion is an estimate, corrected by the finer mesh's stress and a guessed stiffness, and can differ by 0.05 Å from its relaxed structure's.", "doubts": ["Some of these results are doubtful; see the notes after them."], "segregation_energy_on_the_site_nearest_the_fault's_middle_eV": {"r2SCAN": 0.053, "PBEsol": -0.012, "RPBE": 0.017}, "agreement": "The methods disagree on the sign. They span 0.065, or 238% of their mean size.", "lowest_site_near_the_fault": {"height_ang": -2.33, "segregation_energy_eV": {"r2SCAN": -0.154, "PBEsol": -0.2, "RPBE": -0.169}}, "sites": [{"height_ang": 0.0, "segregation_energy_eV": {"r2SCAN": 0.053, "PBEsol": -0.012, "RPBE": 0.017}, "r2SCAN": {"without_the_guest": {"neighbours_ang": "6 Al at 2.878, 6 Al at 2.891", "bader_charge_e": 1.27}, "neighbours_ang": "6 Al at 2.797, 6 Al at 2.817", "move_off_the_site_ang": 0.0, "bader_charge_e": -0.27, "moment_muB": 2.78, "segregation_on_the_coarser_mesh_eV": 0.08}}, {"height_ang": -2.33, "segregation_energy_eV": {"r2SCAN": -0.154, "PBEsol": -0.2, "RPBE": -0.169}, "r2SCAN": {"without_the_guest": {"neighbours_ang": "6 Al at 2.890, 3 Al at 2.898, 3 Al at 2.914", "bader_charge_e": 1.26}, "neighbours_ang": "3 Al at 2.726, 6 Al at 2.816, 3 Al at 2.907", "move_off_the_site_ang": 0.15, "bader_charge_e": -0.46, "moment_muB": 2.59, "segregation_on_the_coarser_mesh_eV": -0.147}}, {"height_ang": -4.69, "segregation_energy_eV": {"r2SCAN": 0.066}, "r2SCAN": {"without_the_guest": {"neighbours_ang": "3 Al at 2.878, 6 Al at 2.890, 3 Al at 2.896", "bader_charge_e": 1.26}, "neighbours_ang": "3 Al at 2.783, 6 Al at 2.826, 3 Al at 2.837", "move_off_the_site_ang": 0.03, "bader_charge_e": -0.3, "moment_muB": 2.72, "segregation_on_the_coarser_mesh_eV": 0.075}}, {"height_ang": -7.06, "role": "the reference", "stands_at_eV": 0.0, "r2SCAN": {"without_the_guest": {"neighbours_ang": "9 Al at 2.889, 3 Al at 2.893", "bader_charge_e": 1.26}, "neighbours_ang": "3 Al at 2.805, 6 Al at 2.820, 3 Al at 2.823", "move_off_the_site_ang": 0.01, "bader_charge_e": -0.33, "moment_muB": 2.69}}], "change_in_the_fault's_energy_for_each_percent_of_those_sites_mJ_per_m2": {"about": "It's an estimate for dilute guests spread at random, with no segregation. One part sums the energies on the 3 atomic planes of Sc nearest the fault, and is uncertain by about 1.1, from the reference alone. The other is from the fault's own stress, as each per cent changes the lattice by −0.044%, taken as alike along all axes.", "r2SCAN": -0.6, "its_parts": {"from_the_sites": -1.4, "from_the_lattice": 0.8}}, "relaxation_volume_at_the_reference_from_the_cell's_pressure_r2SCAN_ang3": -8.9, "clean_fault_r2SCAN": {"energy_mJ_per_m2": 72.7, "expansion_along_the_normal_ang": -0.05, "volume_for_each_site_ang3": 17.02}, "perfect_crystal_r2SCAN": {"space_group": "Pm-3m (221)", "unstrained_cell_to_which_the_indices_refer": {"a_ang": 4.087, "b_ang": 4.087, "c_ang": 4.087, "alpha": 90.0, "beta": 90.0, "gamma": 90.0}, "bulk_modulus_at_fixed_shape_and_sites_GPa": 94}, "structures_r2SCAN": {"about": "The atoms are those nearest the guest, in Å from it, with z along the fault's normal.", "cell_ang": [[8.669, -5.005, 0.0], [0.0, 10.01, 0.0], [0.0, 0.0, 32.951]], "at_a_height_of_0.0_ang": ["Fe 0.000 0.000 0.000", "Al -1.411 -0.814 -2.274", "Al 0.000 1.629 -2.274", "Al 1.411 -0.814 -2.274", "Al 1.411 -0.814 2.274", "Al 0.000 1.629 2.274", "Al -1.411 -0.814 2.274", "Al 1.363 2.466 0.000", "Al 2.817 -0.052 0.000", "Al -1.454 -2.413 0.000", "Al 1.454 -2.413 0.000", "Al -2.817 -0.052 0.000", "Al -1.363 2.466 0.000", "Sc 2.924 1.688 -2.329", "Sc 2.924 1.688 2.329", "Sc 0.000 -3.377 -2.329", "Sc 0.000 -3.377 2.329", "Sc -2.924 1.688 -2.329", "Sc -2.924 1.688 2.329", "Al -4.218 -2.436 0.000", "Al 0.000 4.871 0.000", "Al 4.218 -2.436 0.000", "Al 1.443 0.833 -4.664", "Al 0.000 -1.666 -4.664", "Al -1.443 0.833 -4.664", "Al -1.443 0.833 4.664", "Al 0.000 -1.666 4.664", "Al 1.443 0.833 4.664", "Al 4.316 -0.823 -2.326", "Al -2.871 -3.327 -2.326"], "at_the_reference": ["Fe 0.000 0.000 0.000", "Al 1.411 0.814 2.284", "Al 0.000 -1.629 2.284", "Al -1.411 0.814 2.284", "Al 0.000 1.628 -2.300", "Al 1.410 -0.814 -2.300", "Al -1.411 -0.814 -2.300", "Al 1.410 2.445 -0.009", "Al -1.412 -2.444 -0.009", "Al -2.822 -0.001 -0.009", "Al 2.823 -0.001 -0.008", "Al 1.412 -2.444 -0.008", "Al -1.411 2.445 -0.008", "Sc -2.918 -1.685 2.357", "Sc 2.918 -1.685 2.357", "Sc 0.000 3.369 2.357", "Sc 2.918 1.685 -2.365", "Sc 0.000 -3.370 -2.365", "Sc -2.919 1.685 -2.365", "Al -1.442 -0.833 4.672", "Al 0.000 1.664 4.672", "Al 1.442 -0.833 4.673", "Al -1.445 -4.157 2.333", "Al -2.878 3.330 2.333", "Al 4.323 0.827 2.333", "Al -4.323 0.827 2.333", "Al 2.878 3.330 2.333", "Al 1.445 -4.157 2.333", "Al 1.444 0.833 -4.698", "Al -0.001 -1.668 -4.698"]}, "notes_on_the_results": {"doubts": ["The two farthest sites differ by 0.066 eV, or 43% of the largest energy near the fault, so the reference is that uncertain."]}, "run_times": ["r²SCAN relaxation of the perfect crystal, in the DFT code (4 atoms): 14 s on 8 vCPUs (AMD EPYC).", "a search of a boundary's structures on the learned potential PET-MAD (56 atoms): 54 s on 16 vCPUs (AMD EPYC).", "r²SCAN relaxation of a fault, with single points of it and of the perfect crystal, in the DFT code (56 atoms): 358 s on 16 vCPUs (AMD EPYC).", "a search of a guest's sites and forms on the learned potential PET-MAD (168 atoms): 87 s on 16 vCPUs (AMD EPYC).", "r²SCAN runs of the wide cell without a guest, in the DFT code, 2 runs (168 atoms): 114 to 145 s each on 16 vCPUs (AMD EPYC, Intel Xeon).", "r²SCAN relaxation and single point of a guest at one site, in the DFT code, 8 runs (168 atoms): 452 to 2,240 s each on 32 vCPUs (AMD EPYC, AMD EPYC 9755, Intel Xeon).", "PBEsol search for the perfect crystal's volume, in the DFT code (4 atoms): 5 s on 8 vCPUs (AMD EPYC).", "PBEsol single points on r²SCAN's structures, in the DFT code (168 atoms): 32 s on one H100.", "PBEsol single points on r²SCAN's structures, in the DFT code, 2 runs (168 atoms): 361 to 545 s each on 16 vCPUs (AMD EPYC 9755).", "RPBE search for the perfect crystal's volume, in the DFT code (4 atoms): 6 s on 8 vCPUs (AMD EPYC).", "RPBE single points on r²SCAN's structures, in the DFT code (168 atoms): 34 s on one H100.", "RPBE single points on r²SCAN's structures, in the DFT code, 2 runs (168 atoms): 506 to 651 s each on 16 vCPUs (AMD EPYC 9755)."]}